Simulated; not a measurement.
{"material": "R-3m Sb₂Te₃(0001) on Pbcm PbO(100)", "family": "junctions of semiconductors and insulators", "design": {"substrate": "PbO", "film": "Sb2Te3", "fit": 1}, "method": "One abrupt interface between two stoichiometric slabs in vacuum, at 0 K, with the film strained to the substrate. Indices are on the axes of each space group's standard setting. Each crystal was relaxed beforehand in r²SCAN+rVV10 in VASP. The learned potential PET-MAD ranked its faces and endings, and with D3 chose the arrangement, and but for magnetic metals and some other magnets set the film's thinning and inner displacements and each slab's far face, which DFT holds as they are. r²SCAN+rVV10 in our DFT code (PAW, 480 eV, dipole correction) relaxed up to 6 Å on each side of the interface, and the same atoms of each slab alone, for up to three pairs of endings. The values are those of the pair with the highest work of separation less the cost of its two cuts, which is the potential's less what the bare slabs gain in DFT. Band edges are those of the unstrained bulk crystals in HSE06, plus any spin–orbit shift, lined up by the atoms' potentials in each slab's middle, and followed to the interface along any field there. The spin–orbit shifts of PbO and Sb₂Te₃ are HSE06's own, on that build. They're how far the whole zone's edges move, against the mean potential, when the coupling is turned on.", "check_against_measurements": {"summary": "The valence offsets were compared with published measurements on 103 pairs, whatever face was measured, and the conduction offsets on 40, many of them derived from measured gaps. They were 0.91 and 0.93 eV off (root mean square). Half of the valence offsets were within 0.38 eV, but 19 missed by over 1 eV, and the worst by 3.9 eV. Sorted afterwards, those with a face that is said to be made neutral by a partly filled plane, or with a warning of a field, did no better than predicting no change, and those with a gap of over 6 eV were about 1.2 eV off. The work and the dipole are unchecked. About a fifth of the library was added after this comparison: most of its magnets, ordered alloys and semimetals, every crystal of over 24 atoms, and those with Pr, Nd or a noble gas.", "properties": {"valence offset": {"bar": "missed, with a mean error in a change of 0.92 eV, against a bar of 0.35 and 1.76 for predicting no change", "least_change_taken_as_resolved": "0.95 eV"}, "conduction offset": {"bar": "missed, with a mean error in a change of 0.70 eV, against a bar of 0.35 and 1.42 for predicting no change", "least_change_taken_as_resolved": "0.95 eV"}}}, "known_limit": "Our DFT code often warns that a k-mesh, which is shifted off Γ, lacks the crystal's symmetry. For 107 bulk crystals with that warning, the HSE06 gaps were within 0.1 eV of VASP's. Its effect on the slabs is untested.", "warnings": ["Nothing tests how far the two crystals would react in time, or whether this interface could be grown. Other faces, endings or oxygen contents can give very different values."], "caution": "Some of these results are doubtful; see the notes after them.", "substrate": {"formula": "PbO", "space_group": "Pbcm", "lattice_lengths_A": [5.915, 5.502, 4.724], "face": "(100)", "cells_in_the_ending": 1, "outer_planes_before_relaxing": "Pb₂, O₂ at 0.6 Å, O₂ at 2.2 Å, Pb₂ at 2.7 Å", "on_the_relaxed_bare_face": "each element's outermost atom lies at a depth of 0.0 Å for Pb and 0.6 Å for O", "hse06_gap_eV": 2.83, "r2scan_rvv10_gap_without_spin_orbit_coupling_eV": 2.45, "spin_orbit_coupling_included": true, "bare_ionisation_energy_eV": 5.46, "bare_electron_affinity_eV": 2.63}, "film": {"formula": "Sb2Te3", "space_group": "R-3m", "lattice_lengths_A": [4.282, 4.282, 31.137], "face": "(0001)", "cells_in_the_ending": 1, "outer_planes_before_relaxing": "Te, Sb at 1.7 Å", "on_the_relaxed_bare_face": "each element's outermost atom lies at a depth of 0.0 Å for Te and 1.8 Å for Sb", "note": "The lattice lengths are the unstrained crystal's, and the bare levels the strained film's.", "hse06_gap_eV": null, "r2scan_rvv10_gap_without_spin_orbit_coupling_eV": 0.32, "spin_orbit_coupling_included": true, "bare_ionisation_energy_eV": null, "bare_electron_affinity_eV": null}, "fit": "7 cells of Sb₂Te₃(0001) on 4 of PbO(100), with [5-4-10] along [01-2], in 104.0 Å² and 233 atoms; the film is strained by −2.9% and −3.7% in the plane and +3.4% along its normal", "values": {"valence_offset_eV": null, "conduction_offset_eV": null, "work_of_separation_J_per_m2": 0.33, "shortest_distance_across_A": 3.85, "interface_dipole_eV": 0.25, "alignment": null}, "standard_errors": {}, "definitions": {"valence_offset_eV": "The film's valence edge less the substrate's.", "conduction_offset_eV": "The film's conduction edge less the substrate's.", "work_of_separation_J_per_m2": "The energy to part the interface into two relaxed slabs, with the film still strained.", "shortest_distance_across_A": "The shortest distance between an atom of the substrate and one of the film.", "interface_dipole_eV": "How far joining raises the film's levels against the substrate's, from where a common vacuum level puts them."}, "search": ["the learned potential PET-MAD, with D3's dispersion, relaxed 32 placings, and has a work of separation of 0.33 J/m² for this one", "PbO ends, before relaxing and in one cell of its face, in Pb₂, O₂ at 0.6 Å, O₂ at 2.2 Å, Pb₂ at 2.7 Å", "Sb₂Te₃ ends, before relaxing and in one cell of its face, in Te, Sb at 1.7 Å"], "other_endings": [], "bonding": "shortest distance across 3.85 Å (Te–Pb, the film's atom first); contacts within 1.17 times their covalent radii and 0.7 Å of both atoms' shortest: none", "structure": {"cell_A": [[9.448, 5.502, 0.0], [-9.448, 5.502, 0.0], [0.0, 0.0, 67.2]], "symbols": "Pb Pb O O O O Pb Pb Pb Pb O O O O Pb Pb Pb Pb O O O O Pb Pb Pb Pb O O O O Pb Pb Pb Pb O O O O Pb Pb Pb Pb O O O O Pb Pb Pb Pb O O O O Pb Pb Pb Pb O O O O Pb Pb Pb Pb O O O O Pb Pb Pb Pb O O O O Pb Pb Pb Pb O O O O Pb Pb Pb Pb O O O O Pb Pb Pb Pb O O O O Pb Pb Pb Pb O O O O Pb Pb Pb Pb O O O O Pb Pb Pb Pb O O O O Pb Pb Te Sb Te Sb Te Te Sb Te Sb Te Te Sb Te Sb Te Te Sb Te Sb Te Te Sb Te Sb Te Te Sb Te Sb Te Te Sb Te Sb Te Te Sb Te Sb Te Te Sb Te Sb Te Te Sb Te Sb Te Te Sb Te Sb Te Te Sb Te Sb Te Te Sb Te Sb Te Te Sb Te Sb Te Te Sb Te Sb Te Te Sb Te Sb Te Te Sb Te Sb Te Te Sb Te Sb Te Te Sb Te Sb Te Te Sb Te Sb Te Te Sb Te Sb Te", "substrate_atoms": 128, "positions_from_the_learned_potential_A": [[-1.17, 8.29, 7.1], [5.92, 5.42, 7.09], [8.28, 4.98, 7.66], [-3.53, 8.73, 7.66], [-3.53, 5.99, 9.25], [-1.17, 7.73, 9.25], [-3.53, 8.17, 9.82], [-1.17, 5.54, 9.81], [-1.18, 8.31, 13.03], [5.9, 5.44, 13.03], [8.27, 5.0, 13.6], [-3.54, 8.76, 13.6], [-3.54, 6.01, 15.19], [-1.18, 7.75, 15.19], [-3.54, 8.2, 15.76], [-1.18, 5.56, 15.76], [-1.18, 8.31, 18.94], [5.9, 5.44, 18.94], [8.27, 5.0, 19.51], [-3.54, 8.76, 19.51], [-3.54, 6.01, 21.1], [-1.18, 7.75, 21.1], [-3.54, 8.2, 21.67], [-1.18, 5.56, 21.67], [-1.21, 8.4, 24.88], [5.88, 5.54, 24.9], [8.25, 5.09, 25.44], [-3.56, 8.86, 25.43], [-3.56, 6.1, 27.04], [-1.2, 7.84, 27.03], [-3.57, 8.3, 27.6], [-1.22, 5.66, 27.62], [3.55, 2.79, 7.1], [1.19, 5.42, 7.09], [3.56, 4.98, 7.66], [1.19, 3.23, 7.66], [-8.26, 5.99, 9.25], [3.56, 2.22, 9.25], [1.2, 2.67, 9.82], [-5.89, 5.54, 9.81], [3.54, 2.81, 13.03], [1.18, 5.44, 13.03], [3.54, 5.0, 13.6], [1.18, 3.25, 13.6], [-8.27, 6.01, 15.19], [3.54, 2.25, 15.19], [1.18, 2.69, 15.76], [-5.9, 5.56, 15.76], [3.54, 2.81, 18.94], [1.18, 5.44, 18.94], [3.54, 5.0, 19.51], [1.18, 3.25, 19.51], [-8.27, 6.01, 21.1], [3.54, 2.25, 21.1], [1.18, 2.69, 21.67], [-5.9, 5.56, 21.67], [3.52, 2.9, 24.89], [1.15, 5.54, 24.91], [3.53, 5.08, 25.44], [1.17, 3.36, 25.45], [-8.28, 6.09, 27.02], [3.54, 2.34, 27.03], [1.17, 2.78, 27.62], [-5.93, 5.65, 27.61], [3.55, 8.29, 7.1], [-8.25, 5.42, 7.09], [-5.89, 4.98, 7.66], [1.19, 8.73, 7.66], [1.19, 5.99, 9.25], [3.56, 7.73, 9.25], [1.2, 8.17, 9.82], [3.56, 5.54, 9.81], [3.54, 8.31, 13.03], [-8.27, 5.44, 13.03], [-5.9, 5.0, 13.6], [1.18, 8.76, 13.6], [1.18, 6.01, 15.19], [3.54, 7.75, 15.19], [1.18, 8.2, 15.76], [3.54, 5.56, 15.76], [3.54, 8.31, 18.94], [-8.27, 5.44, 18.94], [-5.9, 5.0, 19.51], [1.18, 8.76, 19.51], [1.18, 6.01, 21.1], [3.54, 7.75, 21.1], [1.18, 8.2, 21.67], [3.54, 5.56, 21.67], [3.52, 8.39, 24.9], [-8.29, 5.53, 24.88], [-5.92, 5.08, 25.43], [1.17, 8.85, 25.43], [1.16, 6.1, 27.07], [3.52, 7.84, 27.05], [1.14, 8.3, 27.61], [3.52, 5.65, 27.62], [-1.17, 2.79, 7.1], [-3.53, 5.42, 7.09], [-1.17, 4.98, 7.66], [-3.53, 3.23, 7.66], [5.92, 5.99, 9.25], [-1.17, 2.22, 9.25], [-3.53, 2.67, 9.82], [8.28, 5.54, 9.81], [-1.18, 2.81, 13.03], [-3.54, 5.44, 13.03], [-1.18, 5.0, 13.6], [-3.54, 3.25, 13.6], [5.9, 6.01, 15.19], [-1.18, 2.25, 15.19], [-3.54, 2.69, 15.76], [8.27, 5.56, 15.76], [-1.18, 2.81, 18.94], [-3.54, 5.44, 18.94], [-1.18, 5.0, 19.51], [-3.54, 3.25, 19.51], [5.9, 6.01, 21.1], [-1.18, 2.25, 21.1], [-3.54, 2.69, 21.67], [8.27, 5.56, 21.67], [-1.2, 2.89, 24.91], [-3.56, 5.52, 24.89], [-1.2, 5.07, 25.45], [-3.55, 3.34, 25.45], [5.9, 6.1, 27.04], [-1.19, 2.34, 27.07], [-3.57, 2.78, 27.63], [8.25, 5.64, 27.62], [-2.25, 3.47, 60.11], [-4.5, 2.68, 58.35], [6.74, 6.6, 56.31], [4.48, 5.8, 54.27], [-4.52, 2.66, 52.52], [6.73, 6.6, 49.38], [-2.26, 3.45, 47.62], [-4.52, 2.66, 45.58], [6.73, 6.59, 43.54], [4.48, 5.8, 41.78], [-4.51, 2.67, 38.65], [6.74, 6.59, 36.89], [-2.27, 3.44, 34.85], [-4.51, 2.66, 32.83], [6.71, 6.58, 31.07], [-6.3, 4.25, 60.11], [0.9, 8.96, 58.35], [2.69, 7.38, 56.31], [0.43, 6.59, 54.27], [0.88, 8.94, 52.52], [2.68, 7.38, 49.38], [-6.31, 4.24, 47.62], [0.88, 8.95, 45.58], [2.68, 7.37, 43.54], [0.43, 6.59, 41.78], [0.88, 8.96, 38.65], [2.69, 7.38, 36.89], [-6.32, 4.23, 34.85], [0.88, 8.94, 32.8], [2.69, 7.35, 31.07], [4.5, 5.82, 60.11], [2.25, 5.03, 58.35], [4.04, 3.45, 56.31], [1.78, 2.66, 54.27], [2.23, 5.01, 52.52], [4.03, 3.45, 49.38], [4.49, 5.81, 47.62], [2.23, 5.02, 45.58], [4.03, 3.44, 43.54], [1.78, 2.66, 41.78], [2.23, 5.03, 38.65], [4.04, 3.45, 36.89], [4.49, 5.8, 34.84], [2.23, 5.0, 32.83], [4.0, 3.41, 31.07], [8.55, 5.04, 60.11], [6.3, 4.25, 58.35], [-1.36, 8.17, 56.31], [-3.62, 7.37, 54.27], [6.28, 4.23, 52.52], [-1.36, 8.17, 49.38], [8.54, 5.02, 47.62], [6.28, 4.23, 45.58], [-1.37, 8.16, 43.54], [-3.62, 7.37, 41.78], [6.28, 4.24, 38.65], [-1.36, 8.17, 36.89], [8.52, 5.01, 34.84], [6.27, 4.21, 32.81], [-1.37, 8.14, 31.05], [0.45, 6.61, 60.11], [-1.8, 5.82, 58.35], [-0.01, 4.24, 56.31], [-2.27, 3.44, 54.27], [-1.82, 5.8, 52.52], [-0.01, 4.24, 49.38], [0.44, 6.59, 47.62], [-1.82, 5.8, 45.58], [-0.02, 4.23, 43.54], [-2.27, 3.44, 41.78], [-1.81, 5.81, 38.65], [-0.01, 4.24, 36.89], [0.43, 6.59, 34.85], [-1.82, 5.8, 32.83], [-0.03, 4.22, 31.1], [1.8, 2.68, 60.11], [-0.45, 1.89, 58.35], [-8.11, 5.81, 56.31], [8.53, 5.01, 54.27], [-0.47, 1.87, 52.52], [-8.11, 5.81, 49.38], [1.79, 2.66, 47.62], [-0.47, 1.87, 45.58], [-8.12, 5.8, 43.54], [8.53, 5.01, 41.78], [-0.46, 1.88, 38.65], [-8.11, 5.81, 36.89], [1.78, 2.65, 34.85], [-0.47, 1.85, 32.83], [-8.13, 5.79, 31.05], [-3.6, 7.4, 60.11], [-5.85, 6.61, 58.35], [-4.06, 5.03, 56.31], [-6.32, 4.23, 54.27], [-5.87, 6.59, 52.52], [-4.06, 5.03, 49.38], [-3.61, 7.38, 47.62], [-5.87, 6.59, 45.58], [-4.07, 5.01, 43.54], [-6.32, 4.23, 41.78], [-5.86, 6.6, 38.65], [-4.06, 5.02, 36.89], [-3.63, 7.37, 34.85], [-5.87, 6.57, 32.81], [-4.05, 5.02, 31.07]], "relaxed_positions_A": [[-1.17, 8.29, 7.1], [5.92, 5.42, 7.09], [8.28, 4.98, 7.66], [-3.53, 8.73, 7.66], [-3.53, 5.99, 9.25], [-1.17, 7.73, 9.25], [-3.53, 8.17, 9.82], [-1.17, 5.54, 9.81], [-1.18, 8.31, 13.03], [5.9, 5.44, 13.03], [8.27, 5.0, 13.6], [-3.54, 8.76, 13.6], [-3.54, 6.01, 15.19], [-1.18, 7.75, 15.19], [-3.54, 8.2, 15.76], [-1.18, 5.56, 15.76], [-1.18, 8.31, 18.94], [5.9, 5.44, 18.94], [8.27, 5.0, 19.51], [-3.54, 8.76, 19.51], [-3.54, 6.01, 21.1], [-1.18, 7.75, 21.1], [-3.54, 8.2, 21.67], [-1.18, 5.56, 21.67], [-1.2, 8.41, 24.89], [5.89, 5.54, 24.9], [8.25, 5.09, 25.46], [-3.56, 8.86, 25.46], [-3.57, 6.1, 27.05], [-1.2, 7.84, 27.04], [-3.56, 8.29, 27.61], [-1.22, 5.66, 27.63], [3.55, 2.79, 7.1], [1.19, 5.42, 7.09], [3.56, 4.98, 7.66], [1.19, 3.23, 7.66], [-8.26, 5.99, 9.25], [3.56, 2.22, 9.25], [1.2, 2.67, 9.82], [-5.89, 5.54, 9.81], [3.54, 2.81, 13.03], [1.18, 5.44, 13.03], [3.54, 5.0, 13.6], [1.18, 3.25, 13.6], [-8.27, 6.01, 15.19], [3.54, 2.25, 15.19], [1.18, 2.69, 15.76], [-5.9, 5.56, 15.76], [3.54, 2.81, 18.94], [1.18, 5.44, 18.94], [3.54, 5.0, 19.51], [1.18, 3.25, 19.51], [-8.27, 6.01, 21.1], [3.54, 2.25, 21.1], [1.18, 2.69, 21.67], [-5.9, 5.56, 21.67], [3.52, 2.91, 24.89], [1.16, 5.53, 24.92], [3.52, 5.09, 25.47], [1.16, 3.35, 25.48], [-8.28, 6.09, 27.04], [3.53, 2.34, 27.05], [1.17, 2.77, 27.62], [-5.93, 5.65, 27.61], [3.55, 8.29, 7.1], [-8.25, 5.42, 7.09], [-5.89, 4.98, 7.66], [1.19, 8.73, 7.66], [1.19, 5.99, 9.25], [3.56, 7.73, 9.25], [1.2, 8.17, 9.82], [3.56, 5.54, 9.81], [3.54, 8.31, 13.03], [-8.27, 5.44, 13.03], [-5.9, 5.0, 13.6], [1.18, 8.76, 13.6], [1.18, 6.01, 15.19], [3.54, 7.75, 15.19], [1.18, 8.2, 15.76], [3.54, 5.56, 15.76], [3.54, 8.31, 18.94], [-8.27, 5.44, 18.94], [-5.9, 5.0, 19.51], [1.18, 8.76, 19.51], [1.18, 6.01, 21.1], [3.54, 7.75, 21.1], [1.18, 8.2, 21.67], [3.54, 5.56, 21.67], [3.52, 8.39, 24.9], [-8.28, 5.52, 24.88], [-5.92, 5.08, 25.46], [1.16, 8.85, 25.46], [1.16, 6.1, 27.08], [3.52, 7.84, 27.06], [1.15, 8.29, 27.62], [3.52, 5.65, 27.63], [-1.17, 2.79, 7.1], [-3.53, 5.42, 7.09], [-1.17, 4.98, 7.66], [-3.53, 3.23, 7.66], [5.92, 5.99, 9.25], [-1.17, 2.22, 9.25], [-3.53, 2.67, 9.82], [8.28, 5.54, 9.81], [-1.18, 2.81, 13.03], [-3.54, 5.44, 13.03], [-1.18, 5.0, 13.6], [-3.54, 3.25, 13.6], [5.9, 6.01, 15.19], [-1.18, 2.25, 15.19], [-3.54, 2.69, 15.76], [8.27, 5.56, 15.76], [-1.18, 2.81, 18.94], [-3.54, 5.44, 18.94], [-1.18, 5.0, 19.51], [-3.54, 3.25, 19.51], [5.9, 6.01, 21.1], [-1.18, 2.25, 21.1], [-3.54, 2.69, 21.67], [8.27, 5.56, 21.67], [-1.2, 2.89, 24.92], [-3.56, 5.52, 24.9], [-1.2, 5.08, 25.48], [-3.56, 3.34, 25.48], [5.89, 6.09, 27.06], [-1.2, 2.34, 27.08], [-3.56, 2.78, 27.63], [8.26, 5.64, 27.62], [-2.25, 3.47, 60.07], [-4.5, 2.68, 58.31], [6.74, 6.6, 56.27], [4.48, 5.8, 54.23], [-4.52, 2.66, 52.48], [6.73, 6.6, 49.35], [-2.26, 3.45, 47.59], [-4.52, 2.66, 45.54], [6.73, 6.59, 43.5], [4.48, 5.8, 41.75], [-4.51, 2.67, 38.61], [6.74, 6.6, 36.85], [-2.26, 3.44, 34.82], [-4.51, 2.65, 32.78], [6.71, 6.57, 31.03], [-6.3, 4.26, 60.07], [0.9, 8.97, 58.31], [2.69, 7.39, 56.27], [0.43, 6.59, 54.23], [0.88, 8.95, 52.48], [2.69, 7.39, 49.35], [-6.31, 4.24, 47.59], [0.88, 8.95, 45.54], [2.68, 7.37, 43.5], [0.43, 6.59, 41.75], [0.89, 8.96, 38.61], [2.69, 7.38, 36.85], [-6.32, 4.23, 34.83], [0.88, 8.93, 32.76], [2.68, 7.36, 31.03], [4.5, 5.83, 60.07], [2.25, 5.04, 58.31], [4.04, 3.46, 56.27], [1.78, 2.66, 54.23], [2.23, 5.02, 52.48], [4.03, 3.46, 49.35], [4.49, 5.81, 47.59], [2.23, 5.02, 45.54], [4.03, 3.44, 43.5], [1.78, 2.66, 41.75], [2.24, 5.03, 38.61], [4.04, 3.45, 36.85], [4.49, 5.8, 34.81], [2.24, 5.0, 32.79], [4.0, 3.41, 31.02], [8.55, 5.04, 60.07], [6.3, 4.25, 58.31], [-1.36, 8.17, 56.27], [-3.62, 7.37, 54.23], [6.28, 4.23, 52.48], [-1.36, 8.17, 49.35], [8.54, 5.02, 47.59], [6.28, 4.23, 45.54], [-1.37, 8.16, 43.5], [-3.62, 7.37, 41.75], [6.28, 4.24, 38.61], [-1.36, 8.17, 36.85], [8.52, 5.01, 34.81], [6.28, 4.21, 32.76], [-1.37, 8.13, 31.0], [0.45, 6.61, 60.07], [-1.8, 5.82, 58.31], [-0.01, 4.24, 56.27], [-2.27, 3.44, 54.23], [-1.82, 5.8, 52.48], [-0.01, 4.24, 49.35], [0.44, 6.6, 47.59], [-1.82, 5.81, 45.54], [-0.02, 4.23, 43.5], [-2.27, 3.44, 41.75], [-1.81, 5.82, 38.61], [-0.01, 4.24, 36.85], [0.44, 6.59, 34.82], [-1.81, 5.8, 32.78], [-0.03, 4.21, 31.05], [1.8, 2.68, 60.07], [-0.45, 1.89, 58.31], [-8.11, 5.82, 56.27], [8.53, 5.02, 54.23], [-0.47, 1.87, 52.48], [-8.11, 5.82, 49.35], [1.79, 2.67, 47.59], [-0.47, 1.88, 45.54], [-8.12, 5.8, 43.5], [8.53, 5.02, 41.75], [-0.46, 1.88, 38.61], [-8.11, 5.81, 36.85], [1.78, 2.65, 34.81], [-0.46, 1.85, 32.78], [-8.13, 5.78, 31.0], [-3.6, 7.4, 60.07], [-5.85, 6.61, 58.31], [-4.06, 5.03, 56.27], [-6.32, 4.23, 54.23], [-5.87, 6.59, 52.48], [-4.06, 5.03, 49.35], [-3.61, 7.38, 47.59], [-5.86, 6.59, 45.54], [-4.07, 5.02, 43.5], [-6.32, 4.23, 41.75], [-5.86, 6.6, 38.61], [-4.06, 5.02, 36.85], [-3.63, 7.37, 34.82], [-5.86, 6.57, 32.76], [-4.05, 5.01, 31.02]], "largest_force_eV_per_A": 0.041}, "notes_on_the_results": {"warnings": ["Over the whole zone, and with spin–orbit coupling, HSE06 leaves Sb₂Te₃ next to no gap, so it has no band edges to line up.", "The comparison with measurements had no search of the whole zone, and took every spin–orbit shift from r²SCAN, so it doesn't test how the edges of PbO are found here."], "why_null": "Values of hse06_gap_eV, bare_ionisation_energy_eV, bare_electron_affinity_eV, valence_offset_eV, conduction_offset_eV and alignment that aren't known to be sound are left out."}, "run_times": ["structure search with the learned potential PET-MAD and D3 (233 atoms): 470 s on 16 vCPUs (AMD EPYC).", "r²SCAN+rVV10 potentials and edges of a bulk crystal in our DFT code, 2 runs (5 to 8 atoms): 3 to 5 s each on 16 vCPUs (AMD EPYC).", "HSE06 band edges of a bulk crystal in our DFT code, 2 runs (5 to 8 atoms): 5 to 10 s each on 16 vCPUs (AMD EPYC).", "r²SCAN+rVV10 relaxation of a slab in our DFT code, 3 runs (105 to 233 atoms): 116 to 916 s each on 16 vCPUs (AMD EPYC, Intel Xeon).", "r²SCAN+rVV10 single point of a slab in our DFT code, 3 runs (105 to 233 atoms): 48 to 397 s each on 16 vCPUs (AMD EPYC).", "HSE06 band edges of PbO, at listed points and over the zone, in our DFT code (8 atoms): 32 s on 16 vCPUs (Intel Xeon).", "HSE06 band edges of PbO over the zone, without and with spin–orbit coupling, each started from r²SCAN, in our DFT code (8 atoms): 42 s on 16 vCPUs (Intel Xeon).", "HSE06 band edges of Sb₂Te₃, at listed points and over the zone, in our DFT code (5 atoms): 10 s on 16 vCPUs (AMD EPYC).", "HSE06 band edges of Sb₂Te₃ over the zone, without and with spin–orbit coupling, each started from r²SCAN, in our DFT code (5 atoms): 398 s on 16 vCPUs (Intel Xeon)."]}